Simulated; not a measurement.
{"series": "F at the Σ3 (112)[1-10] symmetric tilt boundary of fcc metals", "what_changes": "the host", "about": "These values are gathered from the members' own records, and the series may have further members that aren't given here. A pair of members is compared in the methods that have both. The methods disagree on it if two put it in opposite orders, each by more than any stated margin, and it's otherwise too close to tell if one is within that margin. Signs are counted likewise. A percentage is null where the mean size is within the margin. Agreement between methods doesn't show that they're right.", "quantities": [{"quantity": "segregation energy, in eV: the guest's lowest form at the boundary less its lowest in the bulk, so negative where it's bound", "methods_and_checks": ["r²SCAN relaxations, from a learned potential's search, with the other methods as single points on those structures, scaled to their own lattices. They're at 0 K, with one guest in a small periodic cell. In our tests on 14 cases in metals, twice the area moved the lowest segregation energy by 0.04 eV on average (6% of the mean size, and at most 0.20 eV), and the change in the work of separation by 0.05 eV on average (5% of the mean size, and at most 0.39 eV). Harder searches on other potentials found a form over 0.05 eV lower, in the bulk or at the boundary, in none of 40 random cases, and on the faces in 1 of 40. This sort missed its lab check, of segregation energies in metals. Differences between guests' enthalpies in one metal were off by 0.43 eV, or 139% of their measured size. The median of three of our higher-energy boundaries stood for a polycrystal. Ours is the lowest site's energy at 0 K, while a measurement is made hot, and averages over many sites."], "members": [{"member": "Al", "r²SCAN": -0.53, "PBEsol": -0.45, "RPBE": -0.47}, {"member": "Cu", "r²SCAN": -0.47, "PBEsol": -0.41, "RPBE": -0.39}, {"member": "Rh", "r²SCAN": -1.05, "PBEsol": -1.04, "RPBE": -0.96}, {"member": "Ir", "r²SCAN": -1.45, "PBEsol": -1.34, "RPBE": -1.31}], "agreement": {"margin": 0.05, "all methods": {"on_each_member's_sign": {"agree": 4, "disagree": 0}, "on_each_pair's_order": {"agree": 5, "disagree": 0, "too_close_to_tell": 1}}, "PBEsol against r²SCAN": {"on_each_member's_sign": {"agree": 4, "disagree": 0}, "on_each_pair's_order": {"agree": 5, "disagree": 0, "too_close_to_tell": 1}, "mean_difference": 0.065, "mean_absolute_difference_as_percent_of_the_mean_size": 7.4, "mean_absolute_difference_in_changes_between_members_as_percent_of_their_mean_size": 9.2}, "RPBE against r²SCAN": {"on_each_member's_sign": {"agree": 4, "disagree": 0}, "on_each_pair's_order": {"agree": 6, "disagree": 0}, "mean_difference": 0.0925, "mean_absolute_difference_as_percent_of_the_mean_size": 10.6, "mean_absolute_difference_in_changes_between_members_as_percent_of_their_mean_size": 7.2}}}, {"quantity": "change in the ideal work of separation, in eV for each guest, when the boundary is parted into two free faces, with the guest in its lowest form on or just under either face", "methods_and_checks": ["r²SCAN relaxations, from a learned potential's search, with the other methods as single points on those structures, scaled to their own lattices. They're at 0 K, with one guest in a small periodic cell. In our tests on 14 cases in metals, twice the area moved the lowest segregation energy by 0.04 eV on average (6% of the mean size, and at most 0.20 eV), and the change in the work of separation by 0.05 eV on average (5% of the mean size, and at most 0.39 eV). Harder searches on other potentials found a form over 0.05 eV lower, in the bulk or at the boundary, in none of 40 random cases, and on the faces in 1 of 40. This sort passed its lab check, of the sign of a guest's effect on cohesion in metals. Most of those measurements are loose, and the size of the change is unchecked."], "members": [{"member": "Al", "r²SCAN": -1.45, "PBEsol": -1.48, "RPBE": -1.44}, {"member": "Cu", "r²SCAN": -2.32, "PBEsol": -2.46, "RPBE": -2.22}, {"member": "Rh", "r²SCAN": -3.21, "PBEsol": -3.51, "RPBE": -3.23}, {"member": "Ir", "r²SCAN": -3.58, "PBEsol": -3.83, "RPBE": -3.59}], "agreement": {"margin": 0.05, "all methods": {"on_each_member's_sign": {"agree": 4, "disagree": 0}, "on_each_pair's_order": {"agree": 6, "disagree": 0}}, "PBEsol against r²SCAN": {"on_each_member's_sign": {"agree": 4, "disagree": 0}, "on_each_pair's_order": {"agree": 6, "disagree": 0}, "mean_difference": -0.18, "mean_absolute_difference_as_percent_of_the_mean_size": 6.8, "mean_absolute_difference_in_changes_between_members_as_percent_of_their_mean_size": 12.6}, "RPBE against r²SCAN": {"on_each_member's_sign": {"agree": 4, "disagree": 0}, "on_each_pair's_order": {"agree": 6, "disagree": 0}, "mean_difference": 0.02, "mean_absolute_difference_as_percent_of_the_mean_size": 1.3, "mean_absolute_difference_in_changes_between_members_as_percent_of_their_mean_size": 5.2}}}]}